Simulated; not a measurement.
{"series": "Adsorption of the carboxylic acids, RCOOH, on Si(100)-(2×1), with one Cl on each dimer atom", "what_changes": "the group R", "about": "These values are gathered from the members' own records, and the series may have further members that aren't given here. A pair of members is compared in the methods that have both. The methods disagree on it if two put it in opposite orders, each by more than any stated margin, and it's otherwise too close to tell if one is within that margin. Signs are counted likewise. A percentage is null where the mean size is within the margin. Agreement between methods doesn't show that they're right.", "quantities": [{"quantity": "adsorption energy, in eV", "methods_and_checks": ["Plane-wave PAW DFT, with one adsorbate in a periodic slab's cell. A learned potential proposed the poses, r²SCAN+rVV10 relaxed the best, and the other functionals took its lowest structure, which they relaxed again on metals and left as it was elsewhere, so another form may be lower in them. Each value is for the lowest structure found in which the adsorbate stays whole, counted from the clean slab and the free adsorbate, and is negative for binding. A member that reacted in every start, or in effect in its lowest structure, is missing. Reactions weren't searched for and no barrier was calculated, so a member with no remark on a lower product may be only metastable too. Members can also differ in their cell, as each one's coverage shows, and unlike surfaces in their slab's thickness and in how fully they're ended."], "members": [{"member": "HCOOH", "note": "0.8 per nm²; no bond to the surface; the search also met a lower product of a reaction, at -0.33 eV in r²SCAN+rVV10; its class is unchecked against measurements", "r²SCAN+rVV10": -0.24, "rev-vdW-DF2": -0.18, "RPBE-D3": -0.18, "HSE06-D3": -0.2, "ωB97M-V": -0.22}, {"member": "AcOH", "note": "0.8 per nm²; no bond to the surface; its class is unchecked against measurements", "r²SCAN+rVV10": -0.3, "rev-vdW-DF2": -0.22, "RPBE-D3": -0.09, "HSE06-D3": -0.22, "ωB97M-V": -0.39}, {"member": "EtCOOH", "note": "0.8 per nm²; no bond to the surface; the search also met a lower product of a reaction, at -0.35 eV in r²SCAN+rVV10; its class is unchecked against measurements", "r²SCAN+rVV10": -0.31, "rev-vdW-DF2": -0.26, "RPBE-D3": -0.25, "HSE06-D3": -0.29, "ωB97M-V": -0.31}, {"member": "CF3COOH", "note": "0.8 per nm²; hydrogen-bonded; the search also met a lower product of a reaction, at -0.46 eV in r²SCAN+rVV10; its class is unchecked against measurements", "r²SCAN+rVV10": -0.3, "rev-vdW-DF2": -0.24, "RPBE-D3": -0.23, "HSE06-D3": -0.26, "ωB97M-V": -0.3}], "agreement": {"margin": 0.05, "all methods": {"on_each_member's_sign": {"agree": 4, "disagree": 0}, "on_each_pair's_order": {"agree": 1, "disagree": 3, "too_close_to_tell": 2}}, "rev-vdW-DF2 against r²SCAN+rVV10": {"on_each_member's_sign": {"agree": 4, "disagree": 0}, "on_each_pair's_order": {"agree": 2, "disagree": 0, "too_close_to_tell": 4}, "mean_difference": 0.0625, "mean_absolute_difference_as_percent_of_the_mean_size": 21.7, "mean_absolute_difference_in_changes_between_members_as_percent_of_their_mean_size": null}, "RPBE-D3 against r²SCAN+rVV10": {"on_each_member's_sign": {"agree": 4, "disagree": 0}, "on_each_pair's_order": {"agree": 1, "disagree": 1, "too_close_to_tell": 4}, "mean_difference": 0.1, "mean_absolute_difference_as_percent_of_the_mean_size": 34.8, "mean_absolute_difference_in_changes_between_members_as_percent_of_their_mean_size": null}, "HSE06-D3 against r²SCAN+rVV10": {"on_each_member's_sign": {"agree": 4, "disagree": 0}, "on_each_pair's_order": {"agree": 2, "disagree": 0, "too_close_to_tell": 4}, "mean_difference": 0.045, "mean_absolute_difference_as_percent_of_the_mean_size": 15.7, "mean_absolute_difference_in_changes_between_members_as_percent_of_their_mean_size": null}, "ωB97M-V against r²SCAN+rVV10": {"on_each_member's_sign": {"agree": 4, "disagree": 0}, "on_each_pair's_order": {"agree": 3, "disagree": 0, "too_close_to_tell": 3}, "mean_difference": -0.0175, "mean_absolute_difference_as_percent_of_the_mean_size": 9.6, "mean_absolute_difference_in_changes_between_members_as_percent_of_their_mean_size": null}}}]}